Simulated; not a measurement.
{"series": "Adsorption of compounds of Hf on bare monoclinic HfO₂(-111)", "what_changes": "the ligands", "about": "These values are gathered from the members' own records, and the series may have further members that aren't given here. A pair of members is compared in the methods that have both. The methods disagree on it if two put it in opposite orders, each by more than any stated margin, and it's otherwise too close to tell if one is within that margin. Signs are counted likewise. A percentage is null where the mean size is within the margin. Agreement between methods doesn't show that they're right.", "quantities": [{"quantity": "adsorption energy, in eV", "methods_and_checks": ["Plane-wave PAW DFT, with one adsorbate in a periodic slab's cell. A learned potential proposed the poses, r²SCAN+rVV10 relaxed the best, and the other functionals took its lowest structure, which they relaxed again on metals and left as it was elsewhere, so another form may be lower in them. Each value is for the lowest structure found in which the adsorbate stays whole, counted from the clean slab and the free adsorbate, and is negative for binding. A member that reacted in every start, or in effect in its lowest structure, is missing. Reactions weren't searched for and no barrier was calculated, so a member with no remark on a lower product may be only metastable too. Members can also differ in their cell, as each one's coverage shows, and unlike surfaces in their slab's thickness and in how fully they're ended."], "members": [{"member": "HfCl4", "note": "0.8 per nm²; Hf bonded to the surface's O at 1.99 Å, with 1 Hf–Cl bond much stretched; its class is unchecked against measurements; its own record has a doubt", "r²SCAN+rVV10": -3.48, "rev-vdW-DF2": -2.89, "RPBE-D3": -2.49, "HSE06-D3": -3.72, "ωB97M-V": -3.75}, {"member": "HfI4", "note": "0.8 per nm²; Hf bonded to the surface's O at 1.98 Å; its class is unchecked against measurements", "r²SCAN+rVV10": -3.89, "rev-vdW-DF2": -3.26, "RPBE-D3": -3.07, "HSE06-D3": -4.55, "ωB97M-V": -4.31}, {"member": "Hf(NMe2)4", "note": "0.8 per nm²; Hf bonded to the surface's O at 2.17 Å; its class is unchecked against measurements", "r²SCAN+rVV10": -3.91, "rev-vdW-DF2": -3.16, "RPBE-D3": -3.05, "HSE06-D3": -4.05, "ωB97M-V": -4.24}, {"member": "HfCp(NMe2)3", "note": "0.8 per nm²; Hf bonded to the surface's O at 2.16 Å; its class is unchecked against measurements", "r²SCAN+rVV10": -3.05, "rev-vdW-DF2": -2.34, "RPBE-D3": -2.21, "HSE06-D3": -3.21, "ωB97M-V": -3.44}, {"member": "Hf(NEtMe)4", "note": "0.8 per nm²; Hf bonded to the surface's O at 2.15 Å; its class is unchecked against measurements", "r²SCAN+rVV10": -3.79, "rev-vdW-DF2": -3.05, "RPBE-D3": -3.0, "HSE06-D3": -4.02, "ωB97M-V": -4.17}], "agreement": {"margin": 0.05, "all methods": {"on_each_member's_sign": {"agree": 5, "disagree": 0}, "on_each_pair's_order": {"agree": 8, "disagree": 0, "too_close_to_tell": 2}}, "rev-vdW-DF2 against r²SCAN+rVV10": {"on_each_member's_sign": {"agree": 5, "disagree": 0}, "on_each_pair's_order": {"agree": 9, "disagree": 0, "too_close_to_tell": 1}, "mean_difference": 0.684, "mean_absolute_difference_as_percent_of_the_mean_size": 18.9, "mean_absolute_difference_in_changes_between_members_as_percent_of_their_mean_size": 20.2}, "RPBE-D3 against r²SCAN+rVV10": {"on_each_member's_sign": {"agree": 5, "disagree": 0}, "on_each_pair's_order": {"agree": 8, "disagree": 0, "too_close_to_tell": 2}, "mean_difference": 0.86, "mean_absolute_difference_as_percent_of_the_mean_size": 23.7, "mean_absolute_difference_in_changes_between_members_as_percent_of_their_mean_size": 20.7}, "HSE06-D3 against r²SCAN+rVV10": {"on_each_member's_sign": {"agree": 5, "disagree": 0}, "on_each_pair's_order": {"agree": 8, "disagree": 0, "too_close_to_tell": 2}, "mean_difference": -0.286, "mean_absolute_difference_as_percent_of_the_mean_size": 7.9, "mean_absolute_difference_in_changes_between_members_as_percent_of_their_mean_size": 52.6}, "ωB97M-V against r²SCAN+rVV10": {"on_each_member's_sign": {"agree": 5, "disagree": 0}, "on_each_pair's_order": {"agree": 9, "disagree": 0, "too_close_to_tell": 1}, "mean_difference": -0.358, "mean_absolute_difference_as_percent_of_the_mean_size": 9.9, "mean_absolute_difference_in_changes_between_members_as_percent_of_their_mean_size": 16.9}}}]}